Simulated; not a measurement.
{"property": "energy of slip along a plane", "host": "BAs", "host_structure": "zinc-blende", "slip": "slip by 1/2[1 -1 0] on (1 1 1), in the shuffle set", "condition": "2×10²⁰ free electrons per cm³", "series": ["The slip by 1/2[1 -1 0] on (1 1 1), in the shuffle set in zinc-blende BAs, by free carriers"], "definition": "It's the generalised stacking-fault energy: the excess over the perfect crystal, for each unit of area, as the crystal above a plane slips on that below. Its highest value is the unstable fault energy, and isn't a dislocation's Peierls barrier. On the straight path the atoms and the cell relax only along the normal. Its second half mirrors its first. On the free path they also relax sideways, at right angles to the vector. No atom relaxes along the vector, and the plane keeps its smallest cell, so a lower route may exist. The carriers have a uniform background of opposite charge in place of dopants, in the neutral crystal's lattice. The smearing weakens their binding, and a deep level can draw only on the carriers of this short cell.", "method": "r²SCAN, with plane waves and PAW, in a leaning periodic cell of 16 atoms with no vacuum, and one slip plane in its 22 Å. The learned potential PET-MAD mapped 143 shifts, up to 1.2 Å to either side of the straight path, in the unstrained neutral crystal. Its lowest route gave the free path's starts. The plane waves faded out smoothly about a cutoff of 390 eV, with Gaussian smearing of 0.1 eV, and energies are taken to zero width. It was relaxed on 11×11×1 k-points, and its energy is on 24×24×2. The DFT code's search for lower electronic states ran on each final structure, and included magnetic ones. HSE06, PBEsol and LDA repeated the highest points as single points on r²SCAN's structures, at 300, 300 and 300 eV. The structures were scaled by 0.997 for PBEsol and 0.989 for LDA, which brings the pure host to that functional's own volume. HSE06 took the coarser mesh, and its energies add r²SCAN's change from that to the finer one. There is no spin–orbit coupling, and no vibration or temperature. Neighbours are listed out to 2.53 Å, or to 1.22 times the nearest one's distance if that is more.", "known_errors": "The energy of slip hasn't been checked against measurements. Cells half as long again moved six curves' tops by 0.3% on average. A search on a wider grid, with about four times the points, found no lower unbroken path for any of 20 curves drawn at random. The effect of strain or of carriers hasn't been checked against measurements.", "geometry_r2SCAN": {"vector_in_the_printed_cells_ang": [1.692, -2.93, 0.0], "its_length_ang": 3.383, "gap_between_the_atomic_planes_ang": 2.072}, "straight_path": {"highest_energy_mJ_per_m2": {"r2SCAN": 3015, "HSE06": 3226, "PBEsol": 2842, "LDA": 2934}, "agreement": "The methods agree on the sign. They span 384, or 13% of their mean size.", "its_share_of_the_vector": 0.5, "steepest_slope_r2SCAN_GPa": 30.52, "curve_r2SCAN": {"share_of_the_vector": [0.083, 0.167, 0.25, 0.333, 0.417, 0.5], "energy_mJ_per_m2": [150, 590, 1290, 2135, 2798, 3015], "restoring_stress_GPa": [10.57, 20.53, 28.55, 29.37, 15.57, 0.0], "expansion_along_the_normal_ang": [0.01, 0.02, 0.06, 0.15, 0.29, 0.37], "largest_moment_muB": [0.0, 0.0, 0.0, 0.0, 0.1, 0.17], "shortest_distance_across_the_plane_ang": ["B–As 2.09", "B–As 2.14", "B–As 2.24", "B–As 2.43", "B–As 2.74", "B–As 2.99"]}, "at_the_highest_point_r2SCAN": {"on_the_coarser_mesh_mJ_per_m2": 3028, "nearest_inequivalent_atoms": [{"element": "B", "height_ang": -3.94, "neighbours_ang": "3 As at 2.069, 1 As at 2.108", "bader_charge_e": 0.17, "moment_muB": 0.02}, {"element": "As", "height_ang": -1.83, "neighbours_ang": "3 B at 2.041, 1 B at 2.108", "bader_charge_e": -0.13, "moment_muB": 0.04}, {"element": "B", "height_ang": -1.23, "neighbours_ang": "3 As at 2.041", "bader_charge_e": 0.17, "moment_muB": 0.17}, {"element": "As", "height_ang": 1.23, "neighbours_ang": "3 B at 2.079", "bader_charge_e": -0.21, "moment_muB": -0.05}, {"element": "B", "height_ang": 1.95, "neighbours_ang": "4 As at 2.079", "bader_charge_e": 0.19, "moment_muB": -0.0}, {"element": "As", "height_ang": 4.02, "neighbours_ang": "4 B at 2.075", "bader_charge_e": -0.19, "moment_muB": -0.01}], "cell_ang": [[3.383, 0.0, 0.0], [1.692, 2.93, 0.0], [0.846, 0.488, 22.471]], "atoms_ang": ["As 5.075 2.930 0.856", "B 1.692 0.977 1.548", "As 1.692 0.977 3.621", "B 3.383 1.953 4.311", "As 3.383 1.953 6.387", "B 5.075 2.930 7.070", "As 5.075 2.930 9.178", "B 1.692 0.977 9.771", "As 4.229 2.442 12.239", "B 0.846 0.488 12.951", "As 0.846 0.488 15.028", "B 2.537 1.465 15.726", "As 2.537 1.465 17.796", "B 4.229 2.442 18.492", "As 4.229 2.442 20.563", "B 0.846 0.488 21.256"]}}, "free_path": {"highest_energy_mJ_per_m2": {"r2SCAN": 2851, "HSE06": 3050, "PBEsol": 2636, "LDA": 2717}, "agreement": "The methods agree on the sign. They span 414, or 15% of their mean size.", "its_share_of_the_vector": 0.5, "curve_r2SCAN": {"share_of_the_vector": [0.083, 0.167, 0.25, 0.333, 0.417, 0.5, 0.583, 0.667, 0.75, 0.833, 0.917], "energy_mJ_per_m2": [149, 583, 1266, 2079, 2678, 2851, 2678, 2079, 1266, 583, 149], "restoring_stress_GPa": [10.49, 20.14, 27.7, 27.65, 13.26, 0.0, -13.26, -27.65, -27.7, -20.14, -10.48], "expansion_along_the_normal_ang": [0.01, 0.02, 0.06, 0.12, 0.24, 0.29, 0.24, 0.12, 0.06, 0.02, 0.01], "move_to_the_side_ang": [-0.03, -0.08, -0.15, -0.25, -0.42, -0.56, -0.42, -0.25, -0.15, -0.08, -0.03], "largest_moment_muB": [0.0, 0.0, 0.0, 0.0, 0.1, 0.13, 0.1, 0.0, 0.0, 0.0, 0.0], "shortest_distance_across_the_plane_ang": ["B–As 2.09", "B–As 2.13", "B–As 2.23", "B–As 2.42", "B–As 2.71", "B–As 2.96", "B–As 2.71", "B–As 2.42", "B–As 2.23", "B–As 2.13", "B–As 2.09"]}, "at_the_highest_point_r2SCAN": {"on_the_coarser_mesh_mJ_per_m2": 2854, "nearest_inequivalent_atoms": [{"element": "B", "height_ang": -3.89, "neighbours_ang": "3 As at 2.070, 1 As at 2.101", "bader_charge_e": 0.18, "moment_muB": 0.01}, {"element": "As", "height_ang": -1.79, "neighbours_ang": "1 B at 2.029, 2 B at 2.050, 1 B at 2.101", "bader_charge_e": -0.14, "moment_muB": 0.03}, {"element": "B", "height_ang": -1.19, "neighbours_ang": "1 As at 2.029, 2 As at 2.050", "bader_charge_e": 0.16, "moment_muB": 0.13}, {"element": "As", "height_ang": 1.19, "neighbours_ang": "1 B at 2.067, 2 B at 2.088", "bader_charge_e": -0.21, "moment_muB": -0.04}, {"element": "B", "height_ang": 1.91, "neighbours_ang": "1 As at 2.067, 1 As at 2.073, 2 As at 2.088", "bader_charge_e": 0.19, "moment_muB": -0.0}, {"element": "As", "height_ang": 3.98, "neighbours_ang": "4 B at 2.074", "bader_charge_e": -0.19, "moment_muB": -0.01}], "cell_ang": [[3.383, 0.0, 0.0], [1.692, 2.93, 0.0], [0.364, 0.21, 22.392]], "atoms_ang": ["As 5.220 3.014 0.895", "B 1.837 1.061 1.587", "As 1.836 1.060 3.659", "B 3.528 2.037 4.350", "As 3.528 2.037 6.425", "B 5.220 3.014 7.110", "As 5.165 2.982 9.211", "B 1.769 1.021 9.810", "As 3.918 2.262 12.198", "B 0.522 0.301 12.915", "As 0.511 0.295 14.987", "B 2.201 1.271 15.685", "As 2.202 1.271 17.755", "B 3.893 2.248 18.450", "As 3.893 2.248 20.521", "B 0.510 0.294 21.215"]}}, "perfect_crystal_r2SCAN": {"space_group": "F-43m (216)", "unstrained_cell_to_which_the_indices_refer": {"a_ang": 4.785, "b_ang": 4.785, "c_ang": 4.785, "alpha": 90.0, "beta": 90.0, "gamma": 90.0}, "bulk_modulus_at_fixed_shape_and_sites_GPa": 141, "unstrained_gap_eV": 1.38, "atoms": [{"element": "As", "neighbours_ang": "4 B at 2.072", "bader_charge_e": -0.21}, {"element": "B", "neighbours_ang": "4 As at 2.072", "bader_charge_e": 0.21}]}, "run_times": ["r²SCAN relaxation of the perfect crystal, in the DFT code (2 atoms): 7 s on 8 vCPUs (AMD EPYC).", "a search of paths of slip on the learned potential PET-MAD (10 atoms): 35 s on 16 vCPUs (AMD EPYC).", "r²SCAN single points of the perfect crystal, in the DFT code (16 atoms): 149 s on 8 vCPUs (Intel Xeon).", "r²SCAN relaxations and single points along a slip, in the DFT code, 3 runs (16 atoms): 406 to 3,341 s each on 16 vCPUs (AMD EPYC 9755, Intel Xeon, Intel Xeon 6975P-C).", "HSE06 single points on r²SCAN's structures, in the DFT code (16 atoms): 286 s on 16 vCPUs (Intel Xeon 6975P-C).", "PBEsol search for the perfect crystal's volume, in the DFT code (2 atoms): 7 s on 8 vCPUs (AMD EPYC).", "PBEsol single points on r²SCAN's structures, in the DFT code (16 atoms): 135 s on 16 vCPUs (AMD EPYC 9755).", "LDA search for the perfect crystal's volume, in the DFT code (2 atoms): 5 s on 8 vCPUs (Intel Xeon).", "LDA single points on r²SCAN's structures, in the DFT code (16 atoms): 117 s on 16 vCPUs (Intel Xeon 6975P-C)."]}